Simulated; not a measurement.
{"material": "amorphous Ge₁₉Si₁₂Te₃₅.₂Se₃₃.₈", "family": "chalcogenide glasses", "design": {"Ge": 19, "As": 0, "Sb": 0, "Si": 12, "Ga": 0, "chalcogens": {"Te": 51, "Se": 49}}, "nominal_atomic_percent": {"Ge": 19, "Si": 12, "Te": 35.19, "Se": 33.81}, "method": "One small cell of this glass, which a learned potential quenched from the melt. r²SCAN-D3 in the DFT code relaxed the atoms without spin, in a cell whose volume the potential had set, and HSE06 was run on the result. A gap lies between a cell's highest filled and lowest empty levels at Γ. The gap without tail states leaves about four orbitals per hundred atoms out of each band. The formation energy is from the elements' crystals, with no correction. The quench is many orders of magnitude faster than any real melt's, and the glass has no hydrogen or pores, so a deposited film may be denser or lighter. This composition may crystallise or unmix when it is really melted. In tests r²SCAN-D3 lowered the potential's resting cells by 20 to 75 meV/atom, so the potential's structures are approximate.", "check_against_measurements": "None of these values has been checked against measurements.", "atoms_in_the_cell": {"Ge": 15, "Se": 27, "Si": 10, "Te": 28}, "shows_crystalline_order": false, "formation_energy_ev_per_atom": -0.136, "r2scan_gap_ev": 0.874, "r2scan_gap_without_tail_states_ev": 1.335, "hse06_gap_ev": 1.328, "hse06_gap_without_tail_states_ev": 1.766, "relaxation": {"converged": true, "steps": 18, "energy_change_ev": -2.599, "largest_force_left_ev_per_angstrom": 0.033}, "structure_from_the_learned_potential": {"cubic_cell_side_angstrom": 13.938, "positions_angstrom": {"Ge": [[11.964, 2.12, 0.829], [3.135, 9.741, 2.294], [2.7, 3.84, 1.738], [3.182, 11.562, 6.983], [0.566, 11.208, 6.857], [7.844, 10.713, 13.679], [5.823, 4.938, 7.581], [12.991, 8.192, 11.702], [7.259, 3.286, 3.108], [0.087, 5.966, 8.796], [4.689, 3.061, 0.346], [0.313, 6.96, 0.948], [11.547, 1.77, 9.21], [7.932, 7.898, 8.606], [1.217, 2.133, 2.805]], "Se": [[12.049, 10.38, 12.045], [10.43, 10.876, 8.677], [0.266, 11.247, 9.277], [5.966, 6.61, 9.267], [3.146, 13.886, 7.663], [10.602, 4.062, 0.417], [12.331, 6.774, 13.489], [6.195, 5.985, 5.484], [9.276, 4.234, 4.115], [8.822, 8.384, 10.864], [3.73, 3.811, 7.367], [5.944, 0.177, 10.257], [2.639, 13.697, 11.399], [8.845, 11.976, 11.925], [7.303, 9.787, 7.206], [7.871, 3.675, 7.589], [7.265, 8.406, 3.656], [2.071, 5.572, 0.178], [5.249, 0.699, 0.063], [11.79, 13.767, 10.626], [2.117, 1.589, 4.961], [9.332, 9.073, 0.667], [9.973, 10.436, 4.391], [8.283, 1.516, 1.801], [7.55, 11.87, 1.823], [3.541, 4.907, 3.713], [2.605, 8.473, 4.28]], "Si": [[8.544, 8.976, 5.458], [3.797, 3.134, 5.142], [0.329, 8.564, 4.176], [12.218, 12.286, 8.947], [8.266, 5.155, 5.894], [3.981, 13.126, 9.635], [4.527, 0.968, 11.859], [8.586, 3.047, 0.157], [8.566, 9.985, 2.621], [10.059, 10.325, 10.869]], "Te": [[1.313, 0.127, 1.157], [1.011, 9.616, 0.635], [0.202, 1.986, 13.329], [4.191, 10.667, 9.241], [10.26, 1.231, 7.047], [12.559, 2.49, 3.412], [0.116, 2.381, 8.367], [4.184, 3.442, 11.747], [13.447, 6.318, 3.353], [12.503, 13.253, 6.621], [0.549, 4.067, 10.522], [13.256, 8.882, 6.426], [1.674, 8.229, 11.498], [11.891, 7.209, 9.594], [13.565, 4.619, 6.606], [10.964, 13.655, 0.626], [13.377, 10.488, 2.8], [2.149, 7.521, 8.877], [5.032, 8.45, 0.984], [9.823, 7.039, 6.64], [5.476, 10.056, 12.78], [8.475, 2.146, 11.734], [6.76, 4.775, 0.752], [3.478, 12.219, 3.064], [5.878, 1.754, 4.799], [11.566, 13.625, 3.302], [5.081, 11.442, 5.152], [10.496, 3.668, 10.645]]}}, "structure_relaxed_by_dft": {"cubic_cell_side_angstrom": 13.938, "positions_angstrom": {"Ge": [[12.088, 2.306, 0.859], [3.107, 9.659, 2.037], [2.686, 3.957, 1.871], [3.056, 11.578, 6.853], [0.484, 11.555, 6.75], [8.045, 10.583, 13.866], [5.768, 5.065, 7.798], [13.003, 8.045, 11.358], [7.313, 2.74, 3.297], [13.842, 6.145, 8.456], [4.56, 3.046, 0.362], [0.23, 7.078, 0.842], [11.495, 1.879, 9.454], [8.13, 7.351, 8.846], [1.237, 2.201, 2.842]], "Se": [[12.117, 10.149, 12.093], [10.333, 11.15, 8.849], [0.254, 11.287, 9.166], [5.665, 6.675, 9.473], [3.21, 13.914, 7.559], [10.474, 4.127, 0.71], [12.583, 6.482, 13.128], [6.331, 5.912, 5.642], [9.168, 3.735, 4.33], [8.86, 8.42, 11.099], [3.696, 3.88, 7.436], [5.887, 0.215, 10.255], [2.589, 13.787, 11.288], [9.057, 11.967, 12.202], [7.576, 9.335, 7.418], [7.76, 3.695, 7.932], [7.298, 8.228, 3.81], [2.312, 5.904, 0.548], [5.237, 0.77, 0.036], [12.171, 13.927, 10.76], [1.945, 1.814, 5.089], [9.486, 8.917, 0.837], [10.005, 10.198, 4.584], [8.392, 1.145, 1.911], [7.611, 11.64, 2.019], [3.701, 4.957, 3.789], [2.203, 8.61, 3.966]], "Si": [[8.679, 8.617, 5.605], [3.794, 3.188, 5.23], [13.896, 9.151, 3.767], [12.235, 12.43, 9.012], [8.322, 4.911, 6.078], [3.953, 13.126, 9.543], [4.466, 1.049, 11.823], [8.646, 2.836, 0.383], [8.647, 9.764, 2.792], [10.087, 10.302, 10.963]], "Te": [[1.276, 0.423, 0.933], [1.171, 9.5, 0.245], [0.352, 2.504, 13.337], [4.268, 10.695, 9.05], [10.038, 1.226, 7.482], [12.76, 2.887, 3.287], [0.019, 2.5, 8.546], [4.207, 3.568, 11.795], [12.806, 6.978, 3.021], [12.308, 13.535, 6.693], [0.956, 4.716, 10.338], [13.238, 9.217, 6.15], [1.762, 7.598, 10.957], [11.634, 7.209, 9.334], [13.356, 4.355, 6.626], [11.219, 13.77, 0.557], [13.319, 11.131, 2.224], [1.756, 7.961, 8.238], [5.124, 8.304, 1.037], [10.204, 6.619, 6.096], [5.753, 9.824, 12.848], [8.46, 2.185, 11.908], [6.721, 4.428, 1.268], [3.658, 12.131, 2.752], [5.543, 1.47, 4.613], [11.398, 13.084, 3.209], [4.897, 11.223, 4.995], [10.576, 3.74, 10.996]]}}, "run_times": ["a learned potential's quench at 0.5 K/ps in LAMMPS, 4 melts to a run, 4 runs (399 to 401 atoms): 6,802 to 7,122 s each on 4 vCPUs (AMD EPYC).", "a learned potential's quench of 6 small cells in LAMMPS (80 atoms): 249 s on 4 vCPUs (AMD EPYC).", "r²SCAN-D3 relaxation, 6 runs (77 to 80 atoms): 141 to 576 s each on 16 vCPUs (AMD EPYC).", "r²SCAN-D3 single point, 6 runs (77 to 80 atoms): 11 to 43 s each on 16 vCPUs (AMD EPYC, Intel Xeon).", "HSE06 single point, 6 runs (77 to 80 atoms): 36 to 48 s each on 16 vCPUs (AMD EPYC)."]}